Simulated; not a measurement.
{"series": "A film of polar (Pca2₁) ZrO₂ (001), 8 cation planes thick, at the polar bulk's lattice, between CoAl(110) electrodes, polarised upwards, with one O moved from the film's outermost layer into the electrode", "what_changes": "the defect's depth, from the bottom", "about": "These values are gathered from the members' own records, and the series may have further members that aren't given here. A pair of members is compared in the methods that have both. The methods disagree on it if two put it in opposite orders, each by more than any stated margin, and it's otherwise too close to tell if one is within that margin. Signs are counted likewise. A percentage is null where the mean size is within the margin. Agreement between methods doesn't show that they're right.", "quantities": [{"quantity": "the energy to make the defect, in eV", "methods_and_checks": ["Each is a shorted, periodic stack at 0 K, relaxed in r²SCAN+rVV10 in VASP from one domain, with interfaces that the learned potential PET-MAD proposed. The other methods are single points on that structure. The electrodes are strained onto the film, by amounts and in cells that can differ between members. An alloy is one ordered arrangement. A stack with an electrode of pure Fe, Co or Ni has collinear spin, and any other has no spin, even if it's magnetic. A defect can trade electrons with the electrodes, and a charged one is then a sheet of charge, which can cost more than a dilute one would. Against measurements of which electrode takes more oxygen from Hf₀.₅Zr₀.₅O₂, three of four pairs are in the right order, which just misses our mark. TiN rightly comes before RuO₂, Mo and Pt, but W wrongly comes after Pt, by 0.3 eV (9%). Faces of nearly the same energy can have very different barriers, and the search can miss a lower one. Between HfO₂, Hf₀.₅Zr₀.₅O₂ and ZrO₂ on one electrode, beyond the usual shift between those films, 30% of the barriers differed by over 0.25 eV (14% of their mean), and the worst by 2.5 eV, which can reverse the change on switching. So such a difference may come from the face that was found, and not from the film or electrode."], "members": [{"member": "at the bottom face", "note": "There is one in 80 Å², and the emptied site is -1.2 Å above the bottom cation plane and the atom is -3.5 Å above the bottom cation plane. It has doubts on spin.", "r²SCAN+rVV10": 3.32, "PBEsol": 3.07, "LDA": 2.97, "RPBE": 3.28}, {"member": "at the top face", "note": "There is one in 80 Å², and the emptied site is 17.5 Å above the bottom cation plane and the atom is 20.9 Å above the bottom cation plane. It has doubts on a distorted electrode and spin.", "r²SCAN+rVV10": 2.55, "PBEsol": 2.46, "LDA": 2.2, "RPBE": 3.04}], "agreement": {"margin": 0.05, "all methods": {"on_each_member's_sign": {"agree": 2, "disagree": 0}, "on_each_pair's_order": {"agree": 1, "disagree": 0}}, "PBEsol against r²SCAN+rVV10": {"on_each_member's_sign": {"agree": 2, "disagree": 0}, "on_each_pair's_order": {"agree": 1, "disagree": 0}, "mean_difference": -0.17, "mean_absolute_difference_as_percent_of_the_mean_size": 5.8, "mean_absolute_difference_in_changes_between_members_as_percent_of_their_mean_size": 20.8}, "LDA against r²SCAN+rVV10": {"on_each_member's_sign": {"agree": 2, "disagree": 0}, "on_each_pair's_order": {"agree": 1, "disagree": 0}, "mean_difference": -0.35, "mean_absolute_difference_as_percent_of_the_mean_size": 11.9, "mean_absolute_difference_in_changes_between_members_as_percent_of_their_mean_size": 0.0}, "RPBE against r²SCAN+rVV10": {"on_each_member's_sign": {"agree": 2, "disagree": 0}, "on_each_pair's_order": {"agree": 1, "disagree": 0}, "mean_difference": 0.225, "mean_absolute_difference_as_percent_of_the_mean_size": 9.0, "mean_absolute_difference_in_changes_between_members_as_percent_of_their_mean_size": 68.8}}}]}